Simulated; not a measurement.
{"formula": "SrPdPt3B", "space_group": "P6/mmm", "property": "plasma frequency and Fermi velocity", "method": {"name": "r²SCAN", "program": "The DFT code and BoltzTraP2 26.3.1", "known_error": "In our tests on 28 metals, its plasma frequencies missed the measured ones by 13% in the median and were mostly too high, most of all in the magnets Fe and FeSn, at 1.7 and 2.6 times the measured."}, "notes": ["BoltzTraP2 interpolated the bands from 231 irreducible k-points. The sums over the Fermi surface are at 300 K, without spin–orbit coupling. The plasma frequency is Drude's, unscreened. All electrons are taken to have one mean free path λ, which isn't calculated. Correlations that make electrons heavier are left out."], "structure": {"cell": {"a": 5.524, "c": 7.586}, "sites": [["Sr", "1a", 0, 0, 0], ["Sr", "1b", 0, 0, 0.5], ["Pd", "2c", "1/3", "2/3", 0], ["Pt", "6i", 0.5, 0, 0.3012], ["B", "2d", "1/3", "2/3", 0.5]], "relaxed_in": "r²SCAN", "starting_structure": "a guess, made by putting other elements into another crystal's structure, and relaxing or resizing it with learned potentials"}, "values": {"plasma_frequency_eV": 3.93, "rms_fermi_velocity_1e5_m_per_s": 5.02, "resistivity_times_mean_free_path_1e-16_ohm_m2": 17.7, "lowest_plasma_frequency_eV": 3.86, "highest_plasma_frequency_eV": 4.08, "resistivity_times_mean_free_path_along_best_axis_1e-16_ohm_m2": 17.2, "resistivity_times_mean_free_path_along_worst_axis_1e-16_ohm_m2": 17.9}, "ground_state": {"method": "r²SCAN", "program": "dft", "energy_above_hull_meV_per_atom": 0, "magnetic_order": "none"}, "notes_on_the_results": {"notes": ["The plasma frequency is 3.86 eV in the ab plane and 4.08 along c, with a root mean square of 3.93. On their own k-mesh, these sums have 0.39 states per eV and atom at the Fermi level.", "The resistivity times λ is 17.9 × 10⁻¹⁶ Ω m² in the ab plane and 17.2 along c, with a harmonic mean of 17.7."]}, "run_times": {"this_property": ["r²SCAN single point with band energies (12 atoms, 294 k-points, bands at 48 k-points): 22 s on 4 vCPUs (AMD EPYC).", "r²SCAN single point with band energies, 4 runs (12 atoms, 294 k-points): from 9 s (bands at 95 k-points) to 18 s (bands at 320 k-points) on 16 vCPUs (AMD EPYC), summing to 57 s.", "BoltzTraP2, band interpolation and Boltzmann transport, 3 runs (12 atoms, 7 bands): from 6 s (48 irreducible k-points) to 7 s (231 irreducible k-points) on 4 vCPUs (Intel Xeon), summing to 19 s.", "Together these used 18 vCPU-minutes."]}}